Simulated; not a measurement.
{"reaction": "Ru(cod)(CO)3 + CH3 → Ru(cyclo[CH2CH2CHCHCH2CHCHCH])(CO)3 + CH4", "what": "Abstraction in the gas: CH3 takes H from C.", "abbreviations": {"cod": "1,5-cyclooctadiene, C8H12"}, "about": "One reaction of two uncharged molecules in the gas. The first is a precursor for atomic layer or chemical vapour deposition, a fragment of one or the product of its earlier exchanges, and the other a co-reactant, etchant, by-product or radical that it may meet. Such reactions run where doses overlap, and are only analogues of those on a surface. The reaction was listed by rule, so the same pair may react faster in another way, and its molecules may never have been made. Each is taken as a monomer, though some, such as BH3 and many of Al's, dimerise. Formulas show which atoms are joined, and no multiple bonds.", "method": {"program": "PySCF 2.15.1, in Gaussian basis sets with density fitting. Elements beyond Kr have scalar-relativistic core potentials, and lighter ones no relativity.", "search": "The learned potential OrbMol-v2 searched each molecule's shapes, conformers and spins. It sought the path from random guesses with the bonds half made, and by drawing the free molecules together, and followed each saddle down on both sides. Isomers of one complex are taken to interconvert freely.", "structures": "The lowest few forms of each molecule and the lowest path's saddles were relaxed in ωB97X-D3(BJ), in def2-TZVP with def2-SVP on C and H. So were that path's intermediates, and the reactants' complex and the deepest one where the potential binds them by over 34 kJ/mol, in one whole spin. That functional also gave the harmonic vibrations (by finite differences), the dipoles, the Mayer bond orders and the Hirshfeld charges, whose free atoms are spherical, spin-restricted Hartree–Fock ones.", "energies": "Single points on those structures in def2-TZVPD, with no counterpoise correction. ωB97M-V is the main method, and each molecule has the spin that is lowest in it. Open shells are unrestricted, and so is a singlet saddle, pair's complex or molecule with a partly filled d shell, where ωB97X-D3(BJ) finds that lower. Those states were tested for stability only in that functional, from which the others start. The d⁰ molecules of Cr, Ru and Os were tested too, unless a doubt says otherwise, but are taken as open shells only where all four functionals prefer that by 8 kJ/mol or more, since exact exchange favours it. Other singlet molecules are restricted and untested. r²SCAN has no exact exchange, and usually puts barriers too low. Spin–orbit coupling is left out, but for the levels of free O, OH and halogen atoms, which are from separate first-order PBE0 runs in our DFT code.", "thermal_terms": "Ideal gases at 1 bar, of rigid rotors with unscaled harmonic vibrations, each in one conformer. The entropy of modes under about 100 cm⁻¹ is damped by Grimme's formula. All the methods share these terms.", "rates": "Transition-state theory from the free reactants over each saddle, with Eckart's tunnelling. That is in series with their meeting, as hard spheres 5 Å across, and with the products' parting, by detailed balance with such a meeting (or for a single product, with its falling apart at kT/h). They're forward rates, in the limit of high pressure, with any complex in a steady state. An error of 10 kJ/mol changes one eightfold at 300 °C. The shared entropies' error can be tenfold too, and isn't in the spread."}, "known_errors": ["Against measurements on small molecules, ωB97M-V missed three of our five marks. Its reaction enthalpies are off by 7 kJ/mol on average (8%) in 27 cases with no transition metal, which passed, and by 20 (24%) in 14 with one, which missed. Its 16 rates of abstraction are off threefold on average, which passed. Its 12 other rates are off twentyfold, and their changes between like cases by 106%, which missed. The worst are its only two of transition metals: Ti(NMe2)4 with NH3 is ten million times too slow, for no known reason, and Fe(CO)4 with H2, which changes spin, 20,000 times too fast. Its 20 activation energies are off by 7 kJ/mol (42%), which missed. In that order CCSD(T), which lacks that Ti case, is off by 6%, 16%, elevenfold, eightfold and 21%. Four more cases have no calculated rate. Nearly all the rates are of silanes and germanes, and none is of Mo, W, Ru, Rh or Ir, nor of an exchange between centres, a silylation, an addition to an oxo or a transfer of O.", "In 47 random cases with a rate, most of them small, a separate search from other random starts gave one over ten times higher in 1 (2%), by 300,000 times, and over ten times lower in 2.", "DFT refines only the potential's lowest saddle for a stage, unless that fails. "], "molecules": {"Ru(cod)(CO)3": {"spin": "singlet", "reacting_bonds": ["C–H 1.10 Å, order 0.94"], "charges_e": ["Ru +0.27", "C -0.07"], "dipole_D": 3.05, "symmetry_number": 1}, "CH3": {"spin": "doublet", "dipole_D": 0.0, "symmetry_number": 6}, "Ru(cyclo[CH2CH2CHCHCH2CHCHCH])(CO)3": {"spin": "doublet", "charges_e": ["Ru +0.29"], "dipole_D": 2.58, "symmetry_number": 1}, "CH4": {"spin": "singlet", "reacting_bonds": ["C–H 1.10 Å, order 1.00"], "dipole_D": 0.0, "symmetry_number": 12}}, "reaction_enthalpy_at_298_K_kJ_mol": {"ωB97M-V": -86.0, "PW6B95-D3(BJ)": -96.5, "PBE0-D3(BJ)": -83.4, "r²SCAN-D4": -83.3, "range": "13.2 kJ/mol, 15% of their mean size", "signs": "agree"}, "of_which_zero_point_kJ_mol": 3.4, "reaction_entropy_at_298_K_J_mol_K": -0.1, "ωB97M-V_reaction_free_energy_at_1_bar_kJ_mol": {"100 °C": -85.8, "200 °C": -85.5, "300 °C": -85.1, "400 °C": -84.6}, "paths": [{"whole_spin": "doublet", "tries": 176, "path": "The lowest found. A lower one may exist.", "stages": [{"saddle_between": "the reactants' complex and the products' complex, by descents on the potential, whose saddle is like this one", "imaginary_mode_cm-1": "1537i", "enthalpy_over_the_free_reactants_at_298_K_kJ_mol": {"ωB97M-V": 33.1, "PW6B95-D3(BJ)": 20.0, "PBE0-D3(BJ)": 15.6, "r²SCAN-D4": 12.9, "range": "20.2 kJ/mol, 99% of their mean size", "signs": "agree"}, "of_which_zero_point_kJ_mol": -3.9, "entropy_at_298_K_J_mol_K": -133.2, "parting": ["C–H 1.27 Å, order 0.57"], "forming": ["C–H 1.45 Å, order 0.47"], "charge_on_the_first_reactants_atoms_e": 0.03, "spin_on_them": 0.44, "structure_Å": "Ru 0.00 0.00 0.00; C -0.98 -2.02 0.35; H -0.37 -2.78 -0.15; C -1.84 -1.28 -0.45; H -1.83 -1.50 -1.52; C -3.14 -0.65 0.05; H -3.89 -0.71 -0.75; H -3.54 -1.26 0.88; C -2.96 0.80 0.48; H -3.24 1.50 -0.32; H -3.82 1.04 1.39; C -1.61 1.13 1.03; H -1.41 2.20 1.06; C -0.90 0.33 1.97; H -0.21 0.89 2.62; C -1.49 -0.93 2.61; H -1.12 -1.01 3.64; H -2.58 -0.80 2.70; C -1.16 -2.22 1.85; H -1.93 -2.99 2.02; H -0.22 -2.64 2.24; C 0.25 -0.14 -1.90; O 0.40 -0.27 -3.02; C 1.52 -0.94 0.74; O 2.42 -1.47 1.20; C 0.80 1.71 -0.05; O 1.28 2.76 -0.05; C -4.76 1.23 2.48; H -5.27 0.26 2.59; H -4.12 1.50 3.32; H -5.42 2.04 2.13"}], "lowest_complexes_found": [{"what": "the reactants' complex", "enthalpy_over_the_free_reactants_at_298_K_kJ_mol": {"ωB97M-V": -4.7, "PW6B95-D3(BJ)": -5.2, "PBE0-D3(BJ)": -4.9, "r²SCAN-D4": -3.9, "range": "1.3 kJ/mol, of values near zero", "signs": "agree"}, "entropy_at_298_K_J_mol_K": -103.1, "parting": ["C–H 1.10 Å, order 0.94"], "forming": ["C–H 3.05 Å, order 0.00"], "charge_on_the_first_reactants_atoms_e": 0.0, "spin_on_them": 0.02}]}], "rates": {"°C": [100, 200, 300, 400], "log10_rate_constant_cm3_per_molecule_and_s": {"ωB97M-V": [-17.4, -16.6, -16.0, -15.6], "PW6B95-D3(BJ)": [-15.7, -15.2, -14.9, -14.6], "PBE0-D3(BJ)": [-15.1, -14.7, -14.5, -14.3], "r²SCAN-D4": [-14.7, -14.5, -14.2, -14.1], "range": [2.7, 2.1, 1.8, 1.5]}, "ωB97M-V_log10_chance_per_collision": [-8.2, -7.4, -6.9, -6.5], "ωB97M-V_limited_at_300_°C_by": "a saddle", "ωB97M-V_tunnelling_factor_at_the_highest_saddle": [5.1, 2.7, 1.9, 1.6]}, "run_times": ["search over shapes, conformers and spins, with the learned potential OrbMol-v2, 2 runs (26 to 27 atoms): 126 to 179 s each on 16 vCPUs (AMD EPYC).", "ωB97X-D3(BJ) relaxations and vibrations, and single points in four functionals, in PySCF, 2 runs (26 to 27 atoms): 4,541 to 7,432 s each on 16 vCPUs (AMD EPYC).", "search over shapes, conformers and spins, with the learned potential OrbMol-v2, 2 runs (4 to 5 atoms): 9 to 13 s each on 4 vCPUs (AMD EPYC, Intel Xeon).", "ωB97X-D3(BJ) relaxations and vibrations, and single points in four functionals, in PySCF, 2 runs (4 to 5 atoms): 15 to 17 s each on 4 vCPUs (AMD EPYC).", "search for a reaction's path, with the learned potential OrbMol-v2, 2 runs (31 atoms): 1,458 to 1,760 s each on 16 vCPUs (AMD EPYC).", "ωB97X-D3(BJ) saddle search and vibrations, and single points in four functionals, in PySCF (31 atoms): 10,753 s on 16 vCPUs (Intel Xeon).", "ωB97X-D3(BJ) relaxation of a complex, its vibrations, and single points in four functionals, in PySCF (31 atoms): 7,231 s on 16 vCPUs (AMD EPYC)."]}